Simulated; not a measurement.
{"material": "amorphous Si₆₅Sr₃₅ oxide", "family": "silicate, aluminate and oxynitride glasses", "design": {"Al": 0, "Mg": 0, "Sr": 35, "La": 0, "Y": 0, "Sc": 0, "Ta": 0, "Ti": 0, "nitrogen": 0}, "nominal_atomic_percent": {"Si": 24.53, "Sr": 13.21, "O": 62.26}, "method": "One small cell of this glass, which a learned potential quenched from the melt. r²SCAN in the DFT code relaxed the atoms without spin, in a cell whose volume the potential had set, and HSE06 was run on the result. A gap lies between a cell's highest filled and lowest empty levels at Γ, so tail and defect states count. The formation energy is from the elements' crystals and O₂ and N₂ molecules, with no correction. The quench is many orders of magnitude faster than any real melt's, and the glass has no hydrogen or pores, so a deposited film may be denser or lighter. This composition may crystallise or unmix when it is really melted.", "check_against_measurements": "None of these values has been checked against measurements.", "atoms_in_the_cell": {"O": 51, "Si": 20, "Sr": 11}, "shows_crystalline_order": false, "formation_energy_ev_per_atom": -3.078, "r2scan_gap_ev": 4.284, "hse06_gap_ev": 5.352, "relaxation": {"converged": true, "steps": 7, "energy_change_ev": -0.127, "largest_force_left_ev_per_angstrom": 0.058}, "structure_from_the_learned_potential": {"cubic_cell_side_angstrom": 10.733, "positions_angstrom": {"O": [[8.811, 0.973, 0.687], [2.007, 2.373, 2.562], [6.998, 4.833, 8.564], [6.184, 9.382, 10.545], [1.678, 1.656, 7.431], [2.366, 6.895, 5.16], [4.082, 0.225, 0.704], [6.985, 6.92, 6.837], [7.859, 10.319, 2.748], [7.793, 7.293, 0.61], [7.274, 7.701, 3.187], [5.141, 3.452, 10.031], [1.312, 2.794, 5.11], [6.002, 7.122, 9.323], [1.444, 10.437, 9.002], [1.765, 7.836, 8.771], [7.208, 1.131, 5.82], [3.741, 6.621, 2.889], [9.191, 6.018, 2.478], [3.344, 3.501, 6.75], [3.861, 9.527, 9.277], [2.915, 9.555, 6.894], [7.867, 4.411, 4.089], [8.38, 8.445, 9.165], [6.482, 2.244, 8.153], [6.65, 5.37, 2.021], [4.781, 5.557, 7.419], [4.158, 8.292, 0.969], [1.301, 10.263, 4.789], [0.216, 4.679, 9.016], [5.93, 3.478, 6.014], [1.644, 7.988, 1.815], [6.56, 9.457, 4.885], [10.101, 0.154, 7.311], [3.828, 9.694, 4.305], [10.369, 3.744, 3.453], [3.376, 1.106, 5.582], [10.083, 9.464, 1.465], [5.599, 3.114, 2.987], [9.115, 9.103, 4.773], [10.235, 3.335, 0.52], [8.042, 3.066, 1.995], [10.24, 0.885, 2.891], [9.958, 5.868, 5.029], [2.078, 3.23, 10.156], [7.874, 3.098, 10.177], [4.281, 5.131, 4.869], [10.681, 1.924, 9.238], [2.9, 5.992, 0.493], [8.597, 3.152, 6.644], [2.047, 4.756, 3.461]], "Si": [[4.646, 4.383, 6.247], [7.703, 6.606, 2.063], [2.416, 2.274, 6.158], [7.143, 2.501, 6.64], [0.47, 3.342, 9.913], [9.281, 0.026, 1.951], [2.978, 5.867, 4.137], [2.78, 10.234, 5.38], [6.947, 3.928, 2.799], [2.457, 9.23, 8.446], [8.791, 2.591, 0.664], [7.109, 8.116, 10.074], [3.03, 7.231, 1.492], [7.775, 9.127, 3.902], [6.565, 3.408, 9.32], [1.214, 3.343, 3.53], [6.227, 6.179, 8.022], [0.475, 0.809, 8.223], [9.384, 5.009, 3.82], [4.564, 9.566, 0.065]], "Sr": [[10.561, 7.889, 10.573], [2.57, 5.514, 8.94], [9.276, 5.275, 7.288], [5.572, 0.812, 3.98], [8.024, 9.57, 6.998], [3.732, 3.847, 1.383], [3.676, 1.575, 9.355], [0.368, 7.937, 4.122], [5.031, 7.724, 5.09], [1.772, 10.681, 2.275], [9.76, 1.286, 5.149]]}}, "structure_relaxed_by_dft": {"cubic_cell_side_angstrom": 10.733, "positions_angstrom": {"O": [[8.785, 0.99, 0.647], [2.029, 2.397, 2.555], [7.011, 4.826, 8.509], [6.165, 9.346, 10.499], [1.625, 1.676, 7.396], [2.369, 6.89, 5.185], [4.089, 0.237, 0.612], [6.939, 6.921, 6.811], [7.835, 10.327, 2.739], [7.733, 7.272, 0.628], [7.324, 7.713, 3.212], [5.197, 3.468, 10.066], [1.333, 2.838, 5.093], [5.961, 7.068, 9.315], [1.468, 10.509, 9.055], [1.696, 7.877, 8.832], [7.193, 1.117, 5.835], [3.744, 6.637, 2.916], [9.193, 6.017, 2.471], [3.362, 3.465, 6.759], [3.852, 9.477, 9.24], [2.767, 9.566, 6.902], [7.904, 4.398, 4.094], [8.346, 8.357, 9.155], [6.505, 2.236, 8.175], [6.626, 5.377, 2.087], [4.756, 5.53, 7.422], [4.114, 8.318, 0.968], [1.306, 10.297, 4.732], [0.24, 4.695, 9.042], [5.957, 3.495, 6.043], [1.638, 8.002, 1.878], [6.586, 9.46, 4.899], [10.107, 0.117, 7.351], [3.856, 9.646, 4.385], [10.396, 3.758, 3.418], [3.366, 1.098, 5.58], [10.031, 9.464, 1.428], [5.626, 3.091, 3.022], [9.142, 9.157, 4.77], [10.288, 3.321, 0.545], [8.043, 3.087, 1.965], [10.2, 0.885, 2.856], [9.984, 5.864, 5.013], [2.109, 3.231, 10.164], [7.955, 3.165, 10.138], [4.266, 5.096, 4.864], [10.671, 1.955, 9.237], [2.861, 6.003, 0.526], [8.62, 3.125, 6.654], [2.034, 4.8, 3.429]], "Si": [[4.645, 4.362, 6.248], [7.697, 6.6, 2.09], [2.411, 2.274, 6.144], [7.163, 2.488, 6.656], [0.501, 3.35, 9.924], [9.237, 0.037, 1.908], [2.978, 5.876, 4.16], [2.76, 10.227, 5.381], [6.959, 3.918, 2.824], [2.405, 9.254, 8.473], [8.822, 2.61, 0.647], [7.074, 8.055, 10.065], [3.014, 7.245, 1.523], [7.799, 9.159, 3.906], [6.608, 3.42, 9.321], [1.235, 3.37, 3.512], [6.212, 6.159, 7.993], [0.466, 0.819, 8.24], [9.408, 5.006, 3.812], [4.549, 9.552, 0.025]], "Sr": [[10.545, 7.811, 10.651], [2.577, 5.565, 8.963], [9.284, 5.249, 7.277], [5.563, 0.779, 4.003], [8.019, 9.563, 7.026], [3.77, 3.869, 1.409], [3.736, 1.605, 9.328], [0.389, 7.958, 4.131], [5.139, 7.678, 4.959], [1.671, 10.704, 2.198], [9.795, 1.217, 5.149]]}}, "run_times": ["a learned potential's quench at 7 K/ps in LAMMPS, 4 melts to a run, 4 runs (400 atoms): 4,954 to 5,038 s each on 4 vCPUs (AMD EPYC).", "a learned potential's quench of 6 small cells in LAMMPS (82 atoms): 241 s on 4 vCPUs (AMD EPYC).", "r²SCAN relaxation, 6 runs (80 to 82 atoms): 45 to 57 s each on 16 vCPUs (AMD EPYC).", "r²SCAN single point, 6 runs (80 to 82 atoms): 7 to 12 s each on 16 vCPUs (AMD EPYC).", "HSE06 single point, 6 runs (80 to 82 atoms): 20 to 24 s each on 16 vCPUs (AMD EPYC)."]}